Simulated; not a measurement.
{"material": "P-3m1 CaMg₂Sb₂(0001) on R-3 CaSnO₃(0001)", "family": "junctions of semiconductors and insulators", "design": {"substrate": "CaSnO3 R-3", "film": "CaMg2Sb2", "fit": 1}, "method": "One abrupt interface between two stoichiometric slabs in vacuum, at 0 K, with the film strained to the substrate. Indices are on the axes of each space group's standard setting. Each crystal was relaxed beforehand in r²SCAN+rVV10 in VASP. The learned potential PET-MAD ranked its faces and endings, and with D3 chose the arrangement, and but for magnetic metals and some other magnets set the film's thinning and inner displacements and each slab's far face, which DFT holds as they are. r²SCAN+rVV10 in our DFT code (PAW, 480 eV, dipole correction) relaxed up to 6 Å on each side of the interface, and the same atoms of each slab alone, for up to three pairs of endings. The values are those of the pair with the highest work of separation less the cost of its two cuts, which is the potential's less what the bare slabs gain in DFT. Band edges are those of the unstrained bulk crystals in HSE06, plus any spin–orbit shift from r²SCAN in VASP, lined up by the atoms' potentials in each slab's middle, and followed to the interface along any field there.", "check_against_measurements": {"summary": "The valence offsets were compared with published measurements on 103 pairs, whatever face was measured, and the conduction offsets on 40, many of them derived from measured gaps. They were 0.91 and 0.93 eV off (root mean square). Half of the valence offsets were within 0.38 eV, but 19 missed by over 1 eV, and the worst by 3.9 eV. Sorted afterwards, those with a face that is said to be made neutral by a partly filled plane, or with a warning of a field, did no better than predicting no change, and those with a gap of over 6 eV were about 1.2 eV off. The work and the dipole are unchecked. About a fifth of the library was added after this comparison: most of its magnets, ordered alloys and semimetals, every crystal of over 24 atoms, and those with Pr, Nd or a noble gas.", "properties": {"valence offset": {"bar": "missed, with a mean error in a change of 0.92 eV, against a bar of 0.35 and 1.76 for predicting no change", "least_change_taken_as_resolved": "0.95 eV"}, "conduction offset": {"bar": "missed, with a mean error in a change of 0.70 eV, against a bar of 0.35 and 1.42 for predicting no change", "least_change_taken_as_resolved": "0.95 eV"}}}, "known_limit": "Our DFT code often warns that a k-mesh, which is shifted off Γ, lacks the crystal's symmetry. For 107 bulk crystals with that warning, the HSE06 gaps were within 0.1 eV of VASP's. Its effect on the slabs is untested.", "warnings": ["Nothing tests how far the two crystals would react in time, or whether this interface could be grown. Other faces, endings or oxygen contents can give very different values."], "caution": "Some of these results are doubtful; see the notes after them.", "substrate": {"formula": "CaSnO3", "space_group": "R-3", "lattice_lengths_A": [5.504, 5.504, 15.254], "face": "(0001)", "cells_in_the_ending": 1, "outer_planes_before_relaxing": "Ca, O₃ at 0.9 Å, Sn at 1.9 Å, Sn at 2.3 Å", "on_the_relaxed_bare_face": "each element's outermost atom lies at a depth of 0.0 Å for Ca, 0.6 Å for O and 1.6 Å for Sn", "hse06_gap_eV": 4.8, "r2scan_rvv10_gap_without_spin_orbit_coupling_eV": 3.74, "spin_orbit_coupling_included": true, "bare_ionisation_energy_eV": 5.34, "bare_electron_affinity_eV": 0.54}, "film": {"formula": "CaMg2Sb2", "space_group": "P-3m1", "lattice_lengths_A": [4.652, 4.652, 7.538], "face": "(0001)", "cells_in_the_ending": 1, "outer_planes_before_relaxing": "Mg, Sb at 0.9 Å, Ca at 2.8 Å", "on_the_relaxed_bare_face": "each element's outermost atom lies at a depth of 0.0 Å for Mg, 0.5 Å for Sb and 2.4 Å for Ca", "note": "The lattice lengths are the unstrained crystal's, and the bare levels the strained film's.", "hse06_gap_eV": 1.17, "r2scan_rvv10_gap_without_spin_orbit_coupling_eV": 1.15, "spin_orbit_coupling_included": true, "bare_ionisation_energy_eV": 4.16, "bare_electron_affinity_eV": 2.98}, "fit": "4 cells of CaMg₂Sb₂(0001) on 3 of CaSnO₃(0001), with [2-1-10] along [10-10], in 78.7 Å² and 180 atoms; the film is strained by +2.5% and +2.5% in the plane and −1.5% along its normal", "values": {"valence_offset_eV": 4.69, "conduction_offset_eV": 1.06, "work_of_separation_J_per_m2": 1.05, "shortest_distance_across_A": 2.01, "interface_dipole_eV": 3.5, "alignment": "staggered (type II), with the lower conduction edge in CaSnO₃ and the higher valence edge in CaMg₂Sb₂"}, "standard_errors": {"valence_offset_eV": 0.2, "conduction_offset_eV": 0.2, "interface_dipole_eV": 0.2}, "definitions": {"valence_offset_eV": "The film's valence edge less the substrate's.", "conduction_offset_eV": "The film's conduction edge less the substrate's.", "work_of_separation_J_per_m2": "The energy to part the interface into two relaxed slabs, with the film still strained.", "shortest_distance_across_A": "The shortest distance between an atom of the substrate and one of the film.", "interface_dipole_eV": "How far joining raises the film's levels against the substrate's, from where a common vacuum level puts them.", "standard_errors": "Rough allowances for tied endings, a field in a slab, charge in r²SCAN's bands or a semimetal's gap on the k-mesh. They aren't statistical, and leave out the method's own error."}, "search": ["the learned potential PET-MAD, with D3's dispersion, relaxed 32 placings, and has a work of separation of 1.18 J/m² for this one", "CaSnO₃ ends, before relaxing and in one cell of its face, in Ca, O₃ at 0.9 Å, Sn at 1.9 Å, Sn at 2.3 Å", "CaMg₂Sb₂ ends, before relaxing and in one cell of its face, in Mg, Sb at 0.9 Å, Ca at 2.8 Å"], "other_endings": [], "bonding": "shortest distance across 2.01 Å (Mg–O, the film's atom first); contacts within 1.17 times their covalent radii and 0.7 Å of both atoms' shortest: Mg–O 6.4 per nm² at 2.01–2.11 Å, Sb–Ca 8.9 per nm² at 3.25–3.58 Å", "structure": {"cell_A": [[0.0, 9.532, 0.0], [-8.255, -4.766, 0.0], [0.0, 0.0, 53.76]], "symbols": "Ca O O O Sn Sn O O O Ca Ca O O O Sn Sn O O O Ca Ca O O O Sn Sn O O O Ca Ca O O O Sn Sn O O O Ca Ca O O O Sn Sn O O O Ca Ca O O O Sn Sn O O O Ca Ca O O O Sn Sn O O O Ca Ca O O O Sn Sn O O O Ca Ca O O O Sn Sn O O O Ca Ca O O O Sn Sn O O O Ca Ca O O O Sn Sn O O O Ca Ca O O O Sn Sn O O O Ca Mg Sb Ca Sb Mg Mg Sb Ca Sb Mg Mg Sb Ca Sb Mg Mg Sb Ca Sb Mg Mg Sb Ca Sb Mg Mg Sb Ca Sb Mg Mg Sb Ca Sb Mg Mg Sb Ca Sb Mg Mg Sb Ca Sb Mg Mg Sb Ca Sb Mg Mg Sb Ca Sb Mg Mg Sb Ca Sb Mg", "substrate_atoms": 120, "positions_from_the_learned_potential_A": [[-5.5, -0.0, 6.65], [-4.43, 1.77, 7.31], [-2.07, 0.04, 7.31], [-1.75, 2.96, 7.32], [-5.5, 3.18, 8.34], [-2.75, 1.59, 8.55], [-3.85, 3.0, 9.62], [-6.18, 4.7, 9.62], [-6.48, 1.83, 9.62], [-5.5, -0.0, 10.57], [-5.5, 3.18, 11.45], [-1.63, 0.17, 12.39], [-2.09, 3.27, 12.39], [-4.54, 1.32, 12.39], [-2.75, 1.59, 13.36], [-5.5, 0.0, 13.74], [-1.12, 1.42, 14.71], [-3.42, 3.08, 14.71], [-3.71, 0.26, 14.71], [-5.5, 3.18, 15.65], [-2.75, 1.59, 16.53], [-7.13, 3.35, 17.47], [-4.84, 1.68, 17.47], [-4.54, 4.5, 17.47], [-2.75, 4.77, 18.44], [-5.5, 3.18, 18.83], [-6.63, 4.6, 19.8], [-6.17, 1.5, 19.8], [-3.71, 3.44, 19.8], [-2.77, 1.56, 20.67], [-5.51, 0.01, 21.68], [-4.34, 1.8, 22.6], [-2.06, 0.09, 22.46], [-1.85, 3.15, 22.83], [-5.49, 3.11, 23.76], [-2.7, 1.52, 23.87], [-3.83, 2.76, 25.13], [-6.13, 4.8, 25.02], [-6.4, 1.64, 24.8], [-2.71, 4.67, 24.78], [-8.25, 4.77, 6.65], [-7.18, -3.0, 7.31], [-4.82, 4.81, 7.31], [-4.5, -1.81, 7.32], [-8.25, -1.59, 8.34], [-5.5, 6.35, 8.55], [-6.6, -1.76, 9.62], [-0.67, 4.7, 9.62], [-0.98, 1.83, 9.62], [-8.25, 4.76, 10.57], [-0.0, 3.18, 11.45], [-4.38, 4.94, 12.39], [-4.84, -1.5, 12.39], [-7.29, -3.44, 12.39], [-5.5, -3.18, 13.36], [-8.26, -4.77, 13.74], [-3.88, 6.18, 14.71], [-6.17, -1.68, 14.71], [-6.47, 5.03, 14.71], [-0.0, 3.18, 15.65], [-5.5, -3.18, 16.53], [-1.63, 3.35, 17.47], [-7.59, -3.08, 17.47], [-7.29, -0.26, 17.47], [-5.5, -0.0, 18.44], [-8.26, -1.59, 18.83], [-1.12, 4.6, 19.8], [-0.67, 1.5, 19.8], [-6.47, -1.32, 19.8], [-5.51, -3.14, 20.62], [-8.21, 4.77, 21.6], [-7.09, -3.02, 22.5], [-4.6, 4.75, 22.87], [-4.46, -1.95, 22.43], [-8.18, -1.61, 23.64], [-5.49, -3.15, 23.81], [-6.43, -1.62, 24.67], [-0.49, 4.72, 25.07], [-0.88, 1.69, 24.76], [-5.39, -0.08, 25.89], [-2.75, 4.77, 6.65], [-1.68, 6.53, 7.31], [-7.57, 0.04, 7.31], [-7.26, 2.96, 7.32], [-2.75, 7.94, 8.34], [-8.25, 1.59, 8.55], [-1.1, 7.77, 9.62], [-3.42, -0.07, 9.62], [-3.73, 6.6, 9.62], [-2.75, 4.76, 10.57], [-2.75, -1.59, 11.45], [-7.13, 0.17, 12.39], [-7.59, 3.27, 12.39], [-1.79, 6.09, 12.39], [-0.0, 6.36, 13.36], [-2.75, 4.77, 13.74], [-6.63, 1.42, 14.71], [-0.67, 7.85, 14.71], [-0.96, 5.03, 14.71], [-2.75, -1.59, 15.65], [-0.0, 6.36, 16.53], [-4.38, -1.42, 17.47], [-2.09, 6.45, 17.47], [-1.79, -0.26, 17.47], [-0.0, -0.0, 18.44], [-2.75, -1.59, 18.83], [-3.88, -0.17, 19.8], [-3.42, 6.26, 19.8], [-0.96, 8.21, 19.8], [-8.24, 1.57, 20.7], [-2.76, 4.76, 21.5], [-1.66, 6.41, 22.69], [-7.65, 0.09, 22.55], [-7.27, 2.98, 22.66], [-2.73, -1.58, 23.46], [-8.2, 1.59, 23.92], [-1.15, 7.73, 24.96], [-3.43, -0.16, 24.75], [-3.75, 6.68, 24.93], [-0.14, 0.06, 26.08], [-2.68, 4.93, 47.11], [-4.05, -2.22, 46.59], [-5.42, 4.93, 44.67], [-2.67, 4.93, 42.9], [-4.05, -2.22, 42.01], [-2.67, 4.93, 40.0], [-4.05, -2.22, 39.11], [-5.43, 4.93, 37.29], [-2.67, 4.93, 35.47], [-4.05, -2.22, 34.58], [-2.67, 4.93, 32.57], [-4.04, -2.22, 31.72], [-5.5, 4.94, 30.06], [-2.8, 5.03, 28.07], [-2.65, 7.52, 26.4], [-2.68, 0.16, 47.11], [-4.05, 2.54, 46.59], [-5.42, 0.16, 44.67], [-2.67, 0.16, 42.9], [-4.05, 2.55, 42.01], [-2.67, 0.16, 40.0], [-4.05, 2.55, 39.11], [-5.43, 0.16, 37.29], [-2.67, 0.16, 35.47], [-4.05, 2.55, 34.58], [-2.67, 0.16, 32.57], [-4.03, 2.55, 31.71], [-5.43, 0.14, 29.84], [-2.71, 0.14, 28.17], [-3.87, 2.5, 27.17], [-6.8, 2.55, 47.11], [-8.18, -4.6, 46.59], [-1.29, 7.31, 44.67], [-6.8, 2.55, 42.9], [-8.17, -4.6, 42.01], [-6.8, 2.55, 40.0], [-8.18, -4.6, 39.11], [-1.3, 7.31, 37.29], [-6.8, 2.55, 35.47], [-8.17, -4.6, 34.58], [-6.8, 2.55, 32.57], [-8.19, -4.61, 31.75], [-1.21, 7.39, 29.84], [-6.69, 2.58, 28.06], [-5.44, 5.21, 26.85], [-6.8, -2.22, 47.11], [-8.18, 0.16, 46.59], [-1.29, 2.54, 44.67], [-6.8, -2.22, 42.9], [-8.17, 0.16, 42.01], [-6.8, -2.22, 40.0], [-8.18, 0.16, 39.11], [-1.3, 2.55, 37.29], [-6.8, -2.22, 35.47], [-8.17, 0.16, 34.58], [-6.8, -2.22, 32.57], [-8.19, 0.17, 31.68], [-1.25, 2.46, 29.83], [-6.81, -2.21, 28.13], [-0.14, 4.72, 27.07]], "relaxed_positions_A": [[-5.5, -0.0, 6.65], [-4.43, 1.77, 7.31], [-2.07, 0.04, 7.31], [-1.75, 2.96, 7.32], [-5.5, 3.18, 8.34], [-2.75, 1.59, 8.55], [-3.85, 3.0, 9.62], [-6.18, 4.7, 9.62], [-6.48, 1.83, 9.62], [-5.5, -0.0, 10.57], [-5.5, 3.18, 11.45], [-1.63, 0.17, 12.39], [-2.09, 3.27, 12.39], [-4.54, 1.32, 12.39], [-2.75, 1.59, 13.36], [-5.5, 0.0, 13.74], [-1.12, 1.42, 14.71], [-3.42, 3.08, 14.71], [-3.71, 0.26, 14.71], [-5.5, 3.18, 15.65], [-2.75, 1.59, 16.53], [-7.13, 3.35, 17.47], [-4.84, 1.68, 17.47], [-4.54, 4.5, 17.47], [-2.75, 4.77, 18.44], [-5.5, 3.18, 18.83], [-6.63, 4.6, 19.8], [-6.17, 1.5, 19.8], [-3.71, 3.44, 19.8], [-2.78, 1.57, 20.71], [-5.5, -0.0, 21.76], [-4.32, 1.83, 22.56], [-2.06, 0.09, 22.44], [-1.85, 3.14, 22.8], [-5.48, 3.11, 23.74], [-2.7, 1.52, 23.87], [-3.83, 2.77, 25.1], [-6.12, 4.78, 25.01], [-6.36, 1.6, 24.72], [-2.71, 4.67, 24.75], [-8.25, 4.77, 6.65], [-7.18, -3.0, 7.31], [-4.82, 4.81, 7.31], [-4.5, -1.81, 7.32], [-8.25, -1.59, 8.34], [-5.5, 6.35, 8.55], [-6.6, -1.76, 9.62], [-0.67, 4.7, 9.62], [-0.98, 1.83, 9.62], [-8.25, 4.76, 10.57], [0.0, 3.18, 11.45], [-4.38, 4.94, 12.39], [-4.84, -1.5, 12.39], [-7.29, -3.44, 12.39], [-5.5, -3.18, 13.36], [-8.26, -4.77, 13.74], [-3.88, 6.18, 14.71], [-6.17, -1.68, 14.71], [-6.47, 5.03, 14.71], [0.0, 3.18, 15.65], [-5.5, -3.18, 16.53], [-1.63, 3.35, 17.47], [-7.59, -3.08, 17.47], [-7.29, -0.26, 17.47], [-5.5, 0.0, 18.44], [-8.26, -1.59, 18.83], [-1.12, 4.6, 19.8], [-0.67, 1.5, 19.8], [-6.47, -1.32, 19.8], [-5.51, -3.14, 20.67], [-8.22, 4.77, 21.62], [-7.09, -3.02, 22.49], [-4.61, 4.76, 22.84], [-4.44, -1.97, 22.41], [-8.18, -1.6, 23.63], [-5.48, -3.15, 23.83], [-6.41, -1.58, 24.61], [-0.5, 4.72, 25.05], [-0.87, 1.69, 24.73], [-5.39, -0.09, 25.93], [-2.75, 4.77, 6.65], [-1.68, 6.53, 7.31], [-7.57, 0.04, 7.31], [-7.26, 2.96, 7.32], [-2.75, 7.94, 8.34], [-8.25, 1.59, 8.55], [-1.1, 7.77, 9.62], [-3.42, -0.07, 9.62], [-3.73, 6.6, 9.62], [-2.75, 4.76, 10.57], [-2.75, -1.59, 11.45], [-7.13, 0.17, 12.39], [-7.59, 3.27, 12.39], [-1.79, 6.09, 12.39], [0.0, 6.36, 13.36], [-2.75, 4.77, 13.74], [-6.63, 1.42, 14.71], [-0.67, 7.85, 14.71], [-0.96, 5.03, 14.71], [-2.75, -1.59, 15.65], [0.0, 6.36, 16.53], [-4.38, -1.42, 17.47], [-2.09, 6.45, 17.47], [-1.79, -0.26, 17.47], [0.0, 0.0, 18.44], [-2.75, -1.59, 18.83], [-3.88, -0.17, 19.8], [-3.42, 6.26, 19.8], [-0.96, 8.21, 19.8], [-8.23, 1.58, 20.75], [-2.75, 4.77, 21.51], [-1.65, 6.41, 22.68], [-7.67, 0.09, 22.53], [-7.27, 2.98, 22.64], [-2.73, -1.58, 23.46], [-8.19, 1.6, 23.93], [-1.15, 7.74, 24.95], [-3.49, -0.14, 24.68], [-3.73, 6.68, 24.9], [-0.16, 0.1, 26.12], [-2.69, 4.9, 47.17], [-4.06, -2.25, 46.65], [-5.43, 4.9, 44.73], [-2.69, 4.9, 42.95], [-4.06, -2.25, 42.07], [-2.69, 4.9, 40.06], [-4.06, -2.25, 39.17], [-5.44, 4.9, 37.35], [-2.69, 4.9, 35.52], [-4.06, -2.25, 34.64], [-2.69, 4.9, 32.63], [-4.05, -2.25, 31.75], [-5.51, 4.92, 30.11], [-2.8, 5.0, 28.05], [-2.62, 7.45, 26.43], [-2.69, 0.14, 47.17], [-4.06, 2.52, 46.65], [-5.43, 0.13, 44.73], [-2.69, 0.14, 42.95], [-4.06, 2.52, 42.07], [-2.69, 0.14, 40.06], [-4.06, 2.52, 39.17], [-5.44, 0.13, 37.35], [-2.69, 0.14, 35.52], [-4.06, 2.52, 34.64], [-2.69, 0.14, 32.63], [-4.05, 2.52, 31.73], [-5.45, 0.1, 29.87], [-2.73, 0.12, 28.13], [-3.87, 2.49, 27.15], [-6.82, 2.52, 47.17], [-8.19, -4.63, 46.65], [-1.31, 7.28, 44.73], [-6.81, 2.52, 42.95], [-8.19, -4.63, 42.07], [-6.81, 2.52, 40.06], [-8.19, -4.63, 39.17], [-1.31, 7.28, 37.35], [-6.81, 2.52, 35.52], [-8.19, -4.63, 34.64], [-6.81, 2.52, 32.63], [-8.2, -4.63, 31.78], [-1.24, 7.37, 29.9], [-6.73, 2.52, 27.98], [-5.47, 5.12, 26.88], [-6.82, -2.25, 47.17], [-8.19, 0.13, 46.65], [-1.31, 2.52, 44.73], [-6.81, -2.25, 42.95], [-8.19, 0.14, 42.07], [-6.81, -2.25, 40.06], [-8.19, 0.14, 39.17], [-1.31, 2.52, 37.35], [-6.81, -2.25, 35.52], [-8.19, 0.14, 34.64], [-6.81, -2.25, 32.63], [-8.2, 0.14, 31.71], [-1.26, 2.43, 29.87], [-6.85, -2.26, 28.07], [-0.16, 4.68, 27.07]], "largest_force_eV_per_A": 0.017}, "notes_on_the_results": {"warnings": ["The slab of CaSnO₃ carries a field, by which its levels are put 0.36 eV lower at the interface than in its middle. The values are less sure for that.", "In r²SCAN's narrower gaps the two crystals' bands overlap, so charge that passes between them may make the offsets too small.", "The joined cell has rearranged, moving an atom of Mg in CaMg₂Sb₂ by 2.7 Å, and another search could end elsewhere."]}, "run_times": ["structure search with the learned potential PET-MAD and D3 (180 atoms): 470 s on 16 vCPUs (AMD EPYC).", "r²SCAN+rVV10 potentials and edges of a bulk crystal in our DFT code, 2 runs (5 to 10 atoms): 6 s each on 16 vCPUs (AMD EPYC, Intel Xeon).", "HSE06 band edges of a bulk crystal in our DFT code, 2 runs (5 to 10 atoms): 7 to 25 s each on 16 vCPUs (AMD EPYC, Intel Xeon).", "r²SCAN+rVV10 relaxation of a slab in our DFT code (180 atoms): 3,246 s on 16 vCPUs (Intel Xeon).", "r²SCAN+rVV10 single point of a slab in our DFT code (180 atoms): 1,177 s on 60 vCPUs (Intel Xeon).", "r²SCAN+rVV10 relaxation of a slab in our DFT code, 2 runs (60 to 120 atoms): 74 to 173 s each on 16 vCPUs (Intel Xeon).", "r²SCAN+rVV10 single point of a slab in our DFT code, 2 runs (60 to 120 atoms): 70 to 74 s each on 16 vCPUs (AMD EPYC)."]}